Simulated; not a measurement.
{"subject": "Segregation of Zn to the Σ9 (221)[1-10] symmetric tilt boundary of Mo (bcc)", "series": ["Guests at the Σ9 (221)[1-10] symmetric tilt boundary of Mo (bcc), in which the guest changes", "Zn at the grain boundaries of Mo (bcc), in which the boundary changes", "Zn at the Σ9 (221)[1-10] symmetric tilt boundary of bcc metals, in which the host changes"], "method": "Plane-wave PAW r²SCAN, at a cutoff of 450 eV, with no spin–orbit coupling, zero-point energy or entropy. The periodic cell has 144 sites and one guest for every 0.89 nm² of the boundary, 9.5 Å from its images. Its size is fixed, and its second boundary, whose atoms are held, is 12.9 Å away. The learned potential PET-MAD proposed forms at the boundary from 30 starts. r²SCAN relaxed 7 of those forms, mostly the likeliest to be lowest. The perfect crystal, in a cell of 128 sites, was searched likewise. The starts had the guest both on sites and in holes, and an atom that it replaces goes to the perfect crystal. A guest beside a vacancy wasn't tried, and a large one may lie lower there. Relaxations ran to 0.015 eV/Å, looser than the program's default, on 4 k-points with a Gaussian smearing of 0.25 eV. Each energy is a single point on 26 k-points, at a smearing of 0.15 eV, with a search for lower electronic states, extrapolated to no smearing. In those the program solves a few k-points and interpolates to the rest, which isn't its default, and the search's trials take a coarser mesh. The other cells' meshes are about as dense. The other methods are such single points on r²SCAN's lowest structures, scaled to their own volume of Mo: PBEsol (300 eV, lengths × 0.9932) and RPBE (300 eV, lengths × 1.008). Neighbours are an element's atoms up to 1.25 times as far as its nearest. A segregation energy is a form's energy less that of the guest's lowest form in the perfect crystal, so a negative one means that the boundary binds it. Whether the guest would dissolve or precipitate isn't tested.", "known_errors": "In our tests on 14 cases in metals, twice the area moved the lowest segregation energy by 0.04 eV on average (6% of the mean size, and at most 0.20 eV), and the change in the work of separation by 0.05 eV on average (5% of the mean size, and at most 0.39 eV). Harder searches on other potentials found a form over 0.05 eV lower, in the bulk or at the boundary, in none of 40 random cases, and on the faces in 1 of 40.", "lab_check": "This sort missed its lab check, of segregation energies in metals. Differences between guests' enthalpies in one metal were off by 0.43 eV, or 139% of their measured size. The median of three of our higher-energy boundaries stood for a polycrystal. Ours is the lowest site's energy at 0 K, while a measurement is made hot, and averages over many sites.", "clean_boundary": {"method": "r²SCAN", "crystal": "bcc", "sigma": 9, "disorientation_deg": 38.94, "energy_J_m2": 2.258, "excess_volume_A": 0.25, "work_of_separation_J_m2": 4.32, "roomiest_hole_radius_A": 2.11, "roomiest_hole_radius_in_the_bulk_A": 1.76, "repeat_in_coincidence_cells": 1, "found_by": "A search of 2,427 trials on interatomic potentials, ranked by the learned PET-MAD, varied the grains' slide, the boundary's number of atoms and its repeat, at the crystal's composition. r²SCAN relaxed the lowest candidates, and this is the lowest of those that ended soundly, or the simplest that ties with it. Another form lies within 3% of its energy."}, "in_the_perfect_crystal": [{"form": "in place of Mo", "r²SCAN": {"site_without_the_guest": {"neighbours": "14 Mo at a mean 2.91 Å", "Voronoi_volume_A3": 15.6}, "guest_to_neighbours_A": {"Mo": [2.76, 2.76, 2.76, 2.76, 2.76, 2.76, 2.76, 2.76, 3.11, 3.11, 3.11, 3.11, 3.11, 3.11]}, "guest_Voronoi_volume_A3": 15.9, "largest_move_of_the_host_A": 0.04, "guest_Bader_charge_e": -0.15}}], "at_the_boundary": [{"form": "in place of Mo, 0.5 Å from the plane (the tightest site)", "such_places_per_nm2": 3.36, "r²SCAN": {"site_without_the_guest": {"neighbours": "10 Mo at a mean 2.74 Å", "Voronoi_volume_A3": 14.9}, "guest_to_neighbours_A": {"Mo": [2.44, 2.48, 2.57, 2.73, 2.74, 2.74, 2.84, 2.84, 2.86, 2.86, 3.04]}, "guest_Voronoi_volume_A3": 14.6, "largest_move_of_the_host_A": 0.08, "guest_Bader_charge_e": -0.44, "segregation_energy_eV": -1.03}}, {"form": "in place of Mo, 0.8 Å from the plane", "such_places_per_nm2": 3.36, "r²SCAN": {"site_without_the_guest": {"neighbours": "11 Mo at a mean 2.83 Å", "Voronoi_volume_A3": 16.2}, "guest_to_neighbours_A": {"Mo": [2.55, 2.57, 2.67, 2.79, 2.79, 2.81, 2.88, 2.94, 2.95, 2.99, 3.0]}, "guest_Voronoi_volume_A3": 16.1, "largest_move_of_the_host_A": 0.09, "guest_Bader_charge_e": -0.39, "segregation_energy_eV": -0.68}}, {"form": "in place of Mo, 1.8 Å from the plane", "such_places_per_nm2": 3.36, "r²SCAN": {"site_without_the_guest": {"neighbours": "7 Mo at a mean 2.68 Å", "Voronoi_volume_A3": 16.2}, "guest_to_neighbours_A": {"Mo": [2.46, 2.51, 2.57, 2.69, 2.69, 2.86, 2.86, 2.87, 2.87]}, "guest_Voronoi_volume_A3": 15.6, "largest_move_of_the_host_A": 0.24, "guest_Bader_charge_e": -0.31, "segregation_energy_eV": -0.56}}, {"form": "interstitial, 0.7 Å from the plane", "such_places_per_nm2": 3.36, "r²SCAN": {"nearest_site_of_the_clean_cell_A": 1.76, "guest_to_neighbours_A": {"Mo": [2.37, 2.44, 2.5, 2.72, 2.72, 2.77, 2.78, 2.78, 2.81, 2.81]}, "guest_Voronoi_volume_A3": 14.0, "largest_move_of_the_host_A": 0.61, "guest_Bader_charge_e": -0.43, "segregation_energy_eV": -0.55}}, {"form": "in place of Mo, 1.8 Å from the plane", "such_places_per_nm2": 3.36, "r²SCAN": {"site_without_the_guest": {"neighbours": "11 Mo at a mean 2.80 Å", "Voronoi_volume_A3": 15.4}, "guest_to_neighbours_A": {"Mo": [2.53, 2.56, 2.69, 2.71, 2.81, 2.81, 2.93, 2.93, 2.97, 3.02, 3.02]}, "guest_Voronoi_volume_A3": 16.2, "largest_move_of_the_host_A": 0.76, "guest_Bader_charge_e": -0.36, "segregation_energy_eV": -0.47}}, {"form": "in place of Mo, 2.3 Å from the plane", "such_places_per_nm2": 3.36, "r²SCAN": {"site_without_the_guest": {"neighbours": "13 Mo at a mean 2.91 Å", "Voronoi_volume_A3": 16.4}, "guest_to_neighbours_A": {"Mo": [2.75, 2.76, 2.77, 2.78, 2.8, 2.8, 2.82, 2.83, 2.83, 3.13, 3.14, 3.18, 3.18, 3.24]}, "guest_Voronoi_volume_A3": 16.5, "largest_move_of_the_host_A": 0.07, "guest_Bader_charge_e": -0.11, "segregation_energy_eV": -0.46}}, {"form": "in place of Mo, 1.0 Å from the plane (the roomiest site)", "such_places_per_nm2": 3.36, "r²SCAN": {"site_without_the_guest": {"neighbours": "13 Mo at a mean 3.01 Å", "Voronoi_volume_A3": 18.6}, "guest_to_neighbours_A": {"Mo": [2.79, 2.79, 2.81, 2.81, 2.96, 2.96, 3.03, 3.04, 3.08, 3.19, 3.28, 3.4, 3.4]}, "guest_Voronoi_volume_A3": 19.0, "largest_move_of_the_host_A": 0.06, "guest_Bader_charge_e": 0.0, "segregation_energy_eV": -0.37}}], "lowest_form": {"segregation_energy_eV": {"r²SCAN": -1.03, "PBEsol": -0.87, "RPBE": -0.82}, "agreement": "The methods agree on the sign. In r²SCAN, PBEsol and RPBE the boundary binds the guest. They span 0.21 eV, or 20% of the largest."}, "cohesion": {"method": "The cell is parted at the weakest cut that was found for the clean boundary (others may be as weak) by 13 Å of vacuum, with a dipole correction, and relaxed. The change in the work of separation is the guest's energy on the faces less that in its lowest form at the boundary (Rice and Wang's measure), so a positive one strengthens it and a negative one embrittles it. This is ideal brittle parting, with no plasticity, and it matters only as far as the guest gathers there. r²SCAN relaxed 3 of the potential's forms on the faces. Some places that would also draw an added Mo atom out of the perfect crystal aren't counted for an added guest.", "lab_check": "This sort passed its lab check, of the sign of a guest's effect on cohesion in metals. Most of those measurements are loose, and the size of the change is unchecked.", "with_the_guest_in_its_lowest_form_on_or_just_under_either_face": {"form": "in place of Mo, in the outermost plane of a face", "r²SCAN": {"site_without_the_guest": {"neighbours": "6 Mo at a mean 2.73 Å"}, "guest_to_neighbours_A": {"Mo": [2.59, 2.78, 2.78, 2.79, 2.99, 2.99, 2.99]}, "largest_move_of_the_host_A": 0.11, "guest_Bader_charge_e": -0.21, "change_in_work_function_eV": 0.13, "segregation_energy_eV": -1.61}, "change_in_work_of_separation_eV_per_guest": {"r²SCAN": -0.58, "PBEsol": -0.78, "RPBE": -0.79}, "at_this_coverage": {"r²SCAN": {"J_m2": -0.1, "percent_of_the_clean_work": -2.4}}, "agreement": "The methods agree on the sign. In r²SCAN, PBEsol and RPBE it lowers the work of separation of the boundary. They span 0.21 eV, or 27% of the largest."}, "with_the_guest_left_where_that_cut_finds_it": "the same form"}, "structure": {"about": "The lowest form at the boundary, relaxed in r²SCAN, in Å, from the guest outwards. The boundary is normal to z.", "cell": [[6.684, 6.684, 0.0], [-6.684, 6.684, 0.0], [0.0, 0.0, 25.712]], "atoms": "Zn 0.00 0.00 0.00; Mo 0.00 0.66 -2.35; Mo 0.00 0.87 2.32; Mo 0.00 -2.23 1.28; Mo 0.00 -2.41 -1.27; Mo -2.25 1.56 0.05; Mo 2.25 1.56 0.05; Mo -2.18 -0.93 -1.56; Mo 2.18 -0.93 -1.56; Mo -2.18 -0.68 1.73; Mo 2.18 -0.69 1.73; Mo 0.00 3.01 0.45; Mo 2.22 2.10 -2.70; Mo -2.22 2.10 -2.70; Mo 0.00 -1.61 -3.77; Mo 0.00 -1.41 3.86; Mo 2.22 2.31 2.74; Mo -2.22 2.31 2.74; Mo 2.25 -3.61 0.43; Mo -2.25 -3.61 0.44; Mo -4.45 0.04 0.02; Mo 4.45 0.04 0.02; Mo 0.00 3.59 -3.18; Mo -2.23 -0.14 -4.28; Mo 2.23 -0.14 -4.28; Mo 2.22 0.09 4.36; Mo -2.23 0.09 4.36; Mo 2.24 -2.88 3.29; Mo -2.24 -2.88 3.29; Mo -2.23 -3.09 -3.20; Mo 2.23 -3.09 -3.20; Mo -2.25 4.29 -1.28; Mo 2.25 4.29 -1.28; Mo 0.00 1.36 -4.83; Mo 0.00 3.80 3.29; Mo -4.46 0.68 -2.31; Mo 4.46 0.68 -2.31; Mo 4.46 0.87 2.33; Mo -4.46 0.87 2.33; Mo 0.00 -5.13 0.04; Mo 0.00 1.58 4.88; Mo 4.47 -2.21 1.29; Mo -4.47 -2.21 1.29; Mo 0.00 -4.37 2.74; Mo 0.00 -4.58 -2.72; Mo 0.00 5.75 -1.60; Mo -4.45 -1.62 -3.76; Mo 4.45 -1.62 -3.76; Mo 4.44 -1.41 3.85; Mo -4.45 -1.41 3.85; Mo 0.00 5.99 1.77; Mo -2.22 2.83 -5.33; Mo 2.22 2.83 -5.33; Mo 0.00 -0.88 -6.38; Mo 0.00 -0.64 6.46; Mo 0.00 -3.62 5.40; Mo 0.00 -3.85 -5.34; Mo 2.22 3.07 5.41; Mo -2.23 3.07 5.41; Mo 2.23 -2.13 5.93; Mo -2.23 -2.13 5.93; Mo -2.23 -2.36 -5.86; Mo 2.23 -2.36 -5.86; Mo -4.45 1.36 -4.82; Mo 4.45 1.36 -4.82; Mo 4.46 1.59 4.88; Mo -4.46 1.59 4.88; Mo 0.00 4.33 -5.85; Mo 2.23 0.62 -6.91; Mo -2.23 0.62 -6.91; Mo -2.23 0.84 6.98; Mo 2.23 0.84 6.98; Mo 0.00 4.55 5.92; Mo 0.00 2.10 -7.44; Mo 0.00 6.54 -4.28; Mo -4.45 -0.88 -6.38; Mo 4.46 -0.88 -6.38; Mo 0.00 2.34 7.51; Mo 4.45 -0.64 6.47; Mo -4.45 -0.64 6.47; Mo 0.00 -6.60 4.37; Mo 0.00 -2.87 8.02; Mo 0.00 -3.10 -7.97; Mo 2.23 -1.61 -8.48; Mo -2.23 -1.61 -8.48; Mo -4.45 2.10 -7.44; Mo 4.45 2.10 -7.44; Mo 2.23 -4.35 7.50; Mo -2.23 -4.35 7.50; Mo 2.23 -1.37 8.57; Mo -2.23 -1.37 8.57; Mo 0.00 -0.11 -8.99; Mo -2.23 3.58 -7.97; Mo 2.23 3.58 -7.97; Mo 0.00 0.11 9.08; Mo 0.00 -5.84 6.99; Mo -2.23 3.81 8.02; Mo 2.23 3.81 8.02; Mo 0.00 -6.06 -6.92; Mo 0.00 5.08 -8.48; Mo -2.23 1.36 -9.55; Mo 2.23 1.36 -9.56; Mo 2.23 1.59 9.65; Mo -2.23 1.59 9.65; Mo 4.46 -0.11 -8.99; Mo -4.45 -0.11 -8.99; Mo 0.00 5.31 8.57; Mo 4.45 0.11 9.08; Mo -4.46 0.11 9.08; Mo 0.00 2.84 -10.11; Mo 0.00 3.07 10.13; Mo 0.00 -2.18 10.54; Mo 0.00 -2.39 -10.52; Mo 0.00 -5.10 9.65; Mo 0.00 -5.32 -9.55; Mo 2.23 -3.61 10.13; Mo -2.23 -3.61 10.13; Mo -2.23 -3.84 -10.11; Mo 2.23 -3.84 -10.11; Mo 2.23 -0.83 -11.08; Mo -2.23 -0.83 -11.08; Mo -2.23 -0.57 11.26; Mo 2.23 -0.57 11.26; Mo -2.23 4.29 -10.52; Mo 2.23 4.29 -10.52; Mo 0.00 0.91 11.56; Mo 0.00 0.69 -11.58; Mo -4.46 -2.18 10.54; Mo 4.46 -2.18 10.54; Mo -4.46 0.91 11.56; Mo 4.46 0.91 11.56; Mo -4.46 0.69 -11.58; Mo 4.46 0.69 -11.58; Mo 0.00 5.86 -11.08; Mo -2.23 2.09 -12.39; Mo 2.23 2.09 -12.39; Mo 0.00 6.12 11.26; Mo 0.00 -1.56 -12.84; Mo 0.00 -4.59 -12.39; Mo 0.00 3.61 -12.81; Mo -2.23 -3.08 -12.81; Mo 2.23 -3.08 -12.81; Mo -4.46 -1.56 -12.84; Mo 4.46 -1.56 -12.84"}, "run_times": ["relaxations with the learned potential PET-MAD, which propose the guest's sites, 3 runs (128 to 144 atoms): 49 to 101 s each on 16 vCPUs (AMD EPYC, Intel Xeon).", "r²SCAN relaxation, 15 runs (128 to 145 atoms): 177 to 1,343 s each on 8 vCPUs (AMD EPYC, Intel Xeon).", "r²SCAN single point, with a search for lower electronic states, in the DFT code, 2 runs (128 to 144 atoms): 340 to 1,186 s each on 16 vCPUs (AMD EPYC).", "r²SCAN single point, with a search for lower electronic states, in the DFT code, 2 runs (128 to 144 atoms): 38 to 61 s each on one H200.", "PBEsol stresses of the perfect crystal, for its lattice, in the DFT code (1 atoms): 5 s on 16 vCPUs (AMD EPYC).", "PBEsol single point, with a search for lower electronic states, in the DFT code, 3 runs (128 to 144 atoms): 22 to 28 s each on one H200.", "PBEsol single point, with a search for lower electronic states, in the DFT code (128 atoms): 144 s on 16 vCPUs (AMD EPYC).", "RPBE stresses of the perfect crystal, for its lattice, in the DFT code (1 atoms): 4 s on 16 vCPUs (AMD EPYC).", "RPBE single point, with a search for lower electronic states, in the DFT code, 3 runs (128 to 144 atoms): 20 to 29 s each on one H200.", "RPBE single point, with a search for lower electronic states, in the DFT code (128 atoms): 100 s on 16 vCPUs (AMD EPYC).", "r²SCAN single point, with a search for lower electronic states, in the DFT code, 8 runs (144 to 145 atoms): 37 to 78 s each on one H100.", "PBEsol single point, with a search for lower electronic states, in the DFT code, 2 runs (144 atoms): 21 to 27 s each on one H100.", "RPBE single point, with a search for lower electronic states, in the DFT code, 2 runs (144 atoms): 30 to 35 s each on one H100.", "r²SCAN relaxation, in which at least one calculation stopped for want of memory: 480 s on 8 vCPUs (AMD EPYC).", "r²SCAN relaxation (144 atoms): 19 s on one H200.", "r²SCAN relaxation, 4 runs (144 atoms): 19 to 31 s each on one H100."]}